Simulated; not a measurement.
{"reaction": "RuF5 + HI → RuF4I + HF", "what": "Protolysis in the gas: the I of HI takes the place of F on Ru, and that leaves with its H.", "about": "One reaction of two uncharged molecules in the gas. The first is a precursor for atomic layer or chemical vapour deposition, a fragment of one or the product of its earlier exchanges, and the other a co-reactant, etchant, by-product or radical that it may meet. Such reactions run where doses overlap, and are only analogues of those on a surface. The reaction was listed by rule, so the same pair may react faster in another way, and its molecules may never have been made. Each is taken as a monomer, though some, such as BH3 and many of Al's, dimerise. Formulas show which atoms are joined, and no multiple bonds.", "method": {"program": "PySCF 2.15.1, in Gaussian basis sets with density fitting. Elements beyond Kr have scalar-relativistic core potentials, and lighter ones no relativity.", "search": "The learned potential OrbMol-v2 searched each molecule's shapes, conformers and spins. It sought the path from random guesses with the bonds half made, and by drawing the free molecules together, and followed each saddle down on both sides. Isomers of one complex are taken to interconvert freely.", "structures": "The lowest few forms of each molecule and the lowest path's saddles were relaxed in ωB97X-D3(BJ), in def2-TZVP with def2-SVP on C and H. So were that path's intermediates, and the reactants' complex and the deepest one where the potential binds them by over 34 kJ/mol, in one whole spin. That functional also gave the harmonic vibrations (by finite differences), the dipoles, the Mayer bond orders and the Hirshfeld charges, whose free atoms are spherical, spin-restricted Hartree–Fock ones.", "energies": "Single points on those structures in def2-TZVPD, with no counterpoise correction. ωB97M-V is the main method, and each molecule has the spin that is lowest in it. Open shells are unrestricted, and so is a singlet saddle, pair's complex or molecule with a partly filled d shell, where ωB97X-D3(BJ) finds that lower. Those states were tested for stability only in that functional, from which the others start. The d⁰ molecules of Cr, Ru and Os were tested too, unless a doubt says otherwise, but are taken as open shells only where all four functionals prefer that by 8 kJ/mol or more, since exact exchange favours it. Other singlet molecules are restricted and untested. r²SCAN has no exact exchange, and usually puts barriers too low. Spin–orbit coupling is left out, but for the levels of free O, OH and halogen atoms, which are from separate first-order PBE0 runs in our DFT code.", "CCSD(T)": "On restricted Hartree–Fock orbitals with a frozen core, in def2-TZVPP, plus MP2's change on going to def2-QZVPP. It isn't extrapolated to a complete basis. Transition metals' outer s and p shells, and the d shells of Ga to Br and In to I, are correlated in these valence bases with no counterpoise correction, which overbinds their saddles and complexes (by up to 26 kJ/mol, or 39%, in a few tests in MP2).", "thermal_terms": "Ideal gases at 1 bar, of rigid rotors with unscaled harmonic vibrations, each in one conformer. The entropy of modes under about 100 cm⁻¹ is damped by Grimme's formula. All the methods share these terms.", "rates": "Transition-state theory from the free reactants over each saddle, with Eckart's tunnelling. That is in series with their meeting, as hard spheres 5 Å across, and with the products' parting, by detailed balance with such a meeting (or for a single product, with its falling apart at kT/h). They're forward rates, in the limit of high pressure, with any complex in a steady state. An error of 10 kJ/mol changes one eightfold at 300 °C. The shared entropies' error can be tenfold too, and isn't in the spread."}, "known_errors": ["Against measurements on small molecules, ωB97M-V missed three of our five marks. Its reaction enthalpies are off by 7 kJ/mol on average (8%) in 27 cases with no transition metal, which passed, and by 20 (24%) in 14 with one, which missed. Its 16 rates of abstraction are off threefold on average, which passed. Its 12 other rates are off twentyfold, and their changes between like cases by 106%, which missed. The worst are its only two of transition metals: Ti(NMe2)4 with NH3 is ten million times too slow, for no known reason, and Fe(CO)4 with H2, which changes spin, 20,000 times too fast. Its 20 activation energies are off by 7 kJ/mol (42%), which missed. In that order CCSD(T), which lacks that Ti case, is off by 6%, 16%, elevenfold, eightfold and 21%. Four more cases have no calculated rate. Nearly all the rates are of silanes and germanes, and none is of Mo, W, Ru, Rh or Ir, nor of an exchange between centres, a silylation, an addition to an oxo or a transfer of O.", "In 47 random cases with a rate, most of them small, a separate search from other random starts gave one over ten times higher in 1 (2%), by 300,000 times, and over ten times lower in 2.", "DFT refines only the potential's lowest saddle for a stage, unless that fails. "], "molecules": {"RuF5": {"spin": "quartet", "reacting_bonds": ["Ru–F 1.83 Å, order 0.89"], "charges_e": ["Ru +1.02"], "dipole_D": 0.68, "symmetry_number": 4}, "HI": {"spin": "singlet", "reacting_bonds": ["H–I 1.61 Å, order 0.99"], "dipole_D": 0.51, "symmetry_number": 1}, "RuF4I": {"spin": "quartet", "reacting_bonds": ["Ru–I 2.48 Å, order 1.30"], "charges_e": ["Ru +0.82"], "dipole_D": 2.56, "symmetry_number": 4}, "HF": {"spin": "singlet", "reacting_bonds": ["H–F 0.93 Å, order 0.97"], "dipole_D": 1.9, "symmetry_number": 1}}, "reaction_enthalpy_at_298_K_kJ_mol": {"ωB97M-V": -111.9, "PW6B95-D3(BJ)": -124.4, "PBE0-D3(BJ)": -119.7, "r²SCAN-D4": -103.5, "CCSD(T)": -135.6, "range": "32.1 kJ/mol, 27% of their mean size", "signs": "agree"}, "of_which_zero_point_kJ_mol": 5.7, "reaction_entropy_at_298_K_J_mol_K": -3.9, "ωB97M-V_reaction_free_energy_at_1_bar_kJ_mol": {"100 °C": -110.3, "200 °C": -109.9, "300 °C": -109.4, "400 °C": -109.0}, "paths": [{"whole_spin": "quartet", "tries": 240, "path": "The lowest found. A lower one may exist.", "stages": [{"saddle_between": "the reactants' complex and the products' complex, by descents in DFT", "imaginary_mode_cm-1": "887i", "enthalpy_over_the_free_reactants_at_298_K_kJ_mol": {"ωB97M-V": -51.2, "PW6B95-D3(BJ)": -56.7, "PBE0-D3(BJ)": -61.8, "r²SCAN-D4": -70.3, "CCSD(T)": -62.1, "range": "19.1 kJ/mol, 32% of their mean size", "signs": "agree"}, "of_which_zero_point_kJ_mol": 0.9, "entropy_at_298_K_J_mol_K": -146.8, "parting": ["Ru–F 1.96 Å, order 0.59", "H–I 1.74 Å, order 0.69"], "forming": ["Ru–I 2.73 Å, order 0.77", "H–F 1.40 Å, order 0.21"], "charge_on_the_first_reactants_atoms_e": -0.22, "spin_on_them": 3.0, "structure_Å": "Ru 0.00 0.00 0.00; F -0.02 1.02 -1.52; F -1.80 -0.19 -0.06; F 1.89 0.46 0.22; F 0.07 -0.89 1.60; F 0.40 -1.50 -0.93; I 0.01 2.33 1.43; H 1.51 1.60 0.94"}], "lowest_complexes_found": [{"what": "the products' complex", "enthalpy_over_the_free_reactants_at_298_K_kJ_mol": {"ωB97M-V": -129.6, "PW6B95-D3(BJ)": -143.9, "PBE0-D3(BJ)": -139.4, "r²SCAN-D4": -124.1, "range": "19.8 kJ/mol, 15% of their mean size", "signs": "agree"}, "entropy_at_298_K_J_mol_K": -100.6, "parting": ["Ru–F 3.95 Å, order 0.00", "H–I 3.37 Å, order 0.00"], "forming": ["Ru–I 2.47 Å, order 1.38", "H–F 0.94 Å, order 0.94"], "charge_on_the_first_reactants_atoms_e": -0.35, "spin_on_them": 2.87}, {"what": "the reactants' complex", "enthalpy_over_the_free_reactants_at_298_K_kJ_mol": {"ωB97M-V": -80.2, "PW6B95-D3(BJ)": -82.1, "PBE0-D3(BJ)": -81.8, "r²SCAN-D4": -86.0, "range": "5.8 kJ/mol, 7% of their mean size", "signs": "agree"}, "entropy_at_298_K_J_mol_K": -126.4, "parting": ["Ru–F 1.84 Å, order 0.84", "H–I 1.61 Å, order 0.96"], "forming": ["Ru–I 2.78 Å, order 0.62", "H–F 2.79 Å, order 0.00"], "charge_on_the_first_reactants_atoms_e": -0.34, "spin_on_them": 3.01}]}], "rates": {"°C": [100, 200, 300, 400], "log10_rate_constant_cm3_per_molecule_and_s": {"ωB97M-V": [-9.6, -9.6, -9.6, -9.8], "PW6B95-D3(BJ)": [-9.6, -9.6, -9.6, -9.7], "PBE0-D3(BJ)": [-9.6, -9.6, -9.5, -9.6], "r²SCAN-D4": [-9.6, -9.5, -9.5, -9.5], "CCSD(T)": [-9.6, -9.6, -9.5, -9.6], "range": [0.0, 0.1, 0.1, 0.3]}, "ωB97M-V_log10_chance_per_collision": [0.0, 0.0, -0.1, -0.4], "ωB97M-V_limited_at_300_°C_by": "the reactants' meeting, so this is only a ceiling, and the need to line up can make the real rate far lower", "ωB97M-V_tunnelling_factor_at_the_highest_saddle": [1.0, 1.0, 1.0, 1.0]}, "doubts": ["Some of these results are doubtful; see the notes after them."], "notes_on_the_results": {"doubts": ["Its highest saddle lies below the free reactants in electronic energy, where transition-state theory overstates the rate. No barrier was sought on the way into the complex before it."]}, "run_times": ["search over shapes, conformers and spins, with the learned potential OrbMol-v2, 4 runs (2 to 6 atoms): 7 to 32 s each on 4 vCPUs (AMD EPYC, Intel Xeon).", "ωB97X-D3(BJ) relaxations and vibrations, and single points in four functionals, in PySCF, 2 runs (6 atoms): 4,537 to 7,645 s each on 16 vCPUs (AMD EPYC).", "ωB97X-D3(BJ) relaxations and vibrations, and single points in four functionals, in PySCF, 2 runs (2 atoms): 10 to 11 s each on 4 vCPUs (AMD EPYC).", "search for a reaction's path, with the learned potential OrbMol-v2, 2 runs (8 atoms): 140 to 272 s each on 16 vCPUs (AMD EPYC).", "ωB97X-D3(BJ) saddle search and vibrations, and single points in four functionals, in PySCF (8 atoms): 2,272 s on 8 vCPUs (Intel Xeon).", "ωB97X-D3(BJ) relaxation of a complex, its vibrations, and single points in four functionals, in PySCF, 2 runs (8 atoms): 1,190 to 1,291 s each on 8 vCPUs (AMD EPYC, Intel Xeon).", "CCSD(T) in a triple-zeta basis, and MP2 in that and a quadruple-zeta one, in PySCF (8 atoms): 6,978 s on 32 vCPUs (Intel Xeon).", "CCSD(T) in a triple-zeta basis, and MP2 in that and a quadruple-zeta one, in PySCF, 2 runs (6 atoms): 1,750 to 4,271 s each on 16 vCPUs (AMD EPYC).", "CCSD(T) in a triple-zeta basis, and MP2 in that and a quadruple-zeta one, in PySCF, 2 runs (2 atoms): 4 to 5 s each on 4 vCPUs (AMD EPYC)."]}